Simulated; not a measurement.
{"formula": "La2V3Si4", "space_group": "P2_1/c", "property": "Bader charges", "method": {"name": "r²SCAN, with Bader's analysis of the density", "program": "our DFT code", "known_error": "In our tests on over 100 crystals, our DFT code's and VASP's mean charges of an element differed by 0.01 e in the median, and by about 0.3 e at most, in perchlorates, where our DFT code's match a calculation with all the electrons."}, "notes": ["A Bader charge is not an oxidation state: in a salt it's usually smaller, and in an alloy it also counts how the atoms share the space.", "Our own script averages the atoms' charges, and gives any maximum of the density on a bond between two like atoms of a non-metal or metalloid to those atoms.", "Electrons between the atoms, as in an electride, count as an atom's unless the density has a maximum there.", "The remaining notes are on the crystal's structure and ground state.", "r²SCAN can give a metal moments that are too large, or that the real one lacks, and can choose the wrong order.", "r²SCAN's large moments on V made several metals' volumes over 5% too large in our tests."], "values": {"mean_charges_e": {"La": 1.26, "V": 0.84, "Si": -1.26}, "mean_basin_volumes_Å3": {"La": 20.5, "V": 12.8, "Si": 21.6}}, "structure": {"cell": {"a": 7.13, "b": 7.072, "c": 6.947, "beta": 109.05}, "sites": [["La", "4e", 0.3184, 0.1615, 0.4405], ["V", "2a", 0, 0, 0], ["V", "4e", 0.2314, 0.6654, 0.2452], ["Si", "4e", -0.0043, 0.132, 0.6285], ["Si", "4e", 0.3966, 0.5544, 0.6117]], "relaxed_in": "r²SCAN", "starting_structure": "a guess, made by putting other elements into a known structure and scaling its cell"}, "ground_state": {"method": "r²SCAN", "program": "our DFT code", "energy_above_hull_meV_per_atom": 197, "magnetic_order": "antiferromagnetic"}, "run_times": {"this_property": ["Our DFT code, r²SCAN single point with Bader charges (36 atoms, 140 k-points, spin-polarised): 1.8 min on 16 vCPUs (AMD EPYC)."]}}